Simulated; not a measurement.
{"property": "ideal shear strength", "host": "Co", "host_structure": "fcc", "load": "shear on (1 1 1) along [-1 -1 2]", "series": ["Ideal strengths of fcc Co", "The ideal strength of fcc crystals in shear on (1 1 1) along [-1 -1 2]"], "definition": "The crystal's (1 1 1) planes, whose normal is z, are sheared evenly towards [-1 -1 2], which is x, with its atoms and the other five stresses relaxed. The ideal strength is the first peak of the true stress against the engineering strain, along a path that keeps the cell's periodicity and the symmetry that the load leaves. It is an upper bound for a crystal with no defects, and real ones usually fail far below it.", "method": "PBEsol, r²SCAN and RPBE each relaxed the crystal and followed its own path, in VASP 6.6.1 (a patched build), in a cell of 1 atom with 27,000 k-points and Methfessel–Paxton smearing of 0.16 eV. All values are from plane waves to 600 eV and the PAW dataset Co_sv_GW. Stresses were corrected for the basis's Pulay stress. An optimiser of ours relaxed whatever the load's symmetry leaves free, until what was left should change the stress by about 1% or 0.02 GPa, though a point, even the peak, can be some 6% high where the crystal is about to give way. The highest point was then nudged, within that symmetry, and relaxed again more tightly. A fall of under 2% or 0.12 GPa isn't counted as a peak. The peak is the highest calculated point, so its strain can be off by half a step, and its stress can be about 2% low. The runs had collinear spin, from a ferromagnetic start. PBEsol's path was tested near its highest stress, and further back if it was unstable there. The test took the phonons by finite displacements (Phonopy), at the 32 wavevectors of a supercell of 32 atoms with 250 k-points, and long waves in every direction from the elastic constants under that stress. It misses instabilities at other wavevectors, and any that has healed by that strain. Wavevectors are in the conventional cell's reciprocal vectors. There is no spin–orbit coupling, zero-point motion or temperature.", "known_errors": "On the cases calculated so far, the main method missed its check against published measurements, most of them taken from abstracts or at second hand: a crystal's lowest limit in shear differed from the stress at an indenter's first pop-in by 38% (1.9 GPa) at the median of 22 crystals, and was the higher in 12, and the order was right in 83% of the pairs whose measurements differ by over 30%. In a sample of cases, a finer k-mesh with less smearing moved most peaks by under 1%, but several metals' by up to 7%. Where a curve pauses, the mesh can also decide whether that pause counts as the first peak, and so change the value severalfold. Single points in a second code, our DFT code, on the same structures gave most peak stresses within 2%, and all over 1 GPa within 6%. A metal's first slope is less certain than its peak. r²SCAN overstates ferromagnetic metals' moments, so PBEsol is the main method here.", "doubts": ["Some of these results are doubtful; see the notes after them."], "peak_stress_GPa": {"PBEsol": 19.6, "r2SCAN": 15.2, "RPBE": 15.2}, "agreement": "The methods span 4.4 GPa, or 26% of their mean size.", "strain_at_the_peak_percent": {"PBEsol": 24.5, "r2SCAN": 18.6, "RPBE": 31.5}, "how_the_path_ends": {"PBEsol, r2SCAN and RPBE": "The stress passes through a smooth peak."}, "earlier_instability": "In PBEsol the path becomes unstable at about 15.1% strain and 15.1 GPa, which is 77% of its highest stress, by a soft phonon at q = (0.5, 0.5, 0.5). Beyond that the crystal would leave this path. It may fail there, or turn into a less symmetric form that carries more, which wasn't followed.", "peak_stress_over_modulus_under_this_load_PBEsol": 0.216, "unstrained_crystal": {"space_group": "Fm-3m (225)", "conventional_cell_to_which_the_indices_refer": {"PBEsol": {"a_ang": 3.468}, "r2SCAN": {"a_ang": 3.511}, "RPBE": {"a_ang": 3.555}}, "modulus_under_this_load_from_the_elastic_constants_PBEsol_GPa": 91, "the_same_from_a_parabola_through_the_path's_first_three_points_PBEsol_GPa": 92, "structure_PBEsol": {"cell_ang": [[0.708, -1.226, 2.002], [0.708, 1.226, 2.002], [-1.416, 0.0, 2.002]], "atoms_ang": ["Co 0.000 0.000 0.000"]}}, "path_PBEsol": {"columns": ["strain_percent", "stress_GPa", "energy_meV_per_atom", "volume_change_percent", "strain_along_z_percent", "the_Co–Co_bond_that_stretches_most_ang", "moment_muB_per_cell"], "rows": ["0.0 | 0.0 | 0.0 | 0.0 | 0.0 | 2.452 | 1.61", "1.4 | 1.31 | 0.6 | 0.0 | 0.0 | 2.46 | 1.61", "3.5 | 3.37 | 3.8 | 0.0 | 0.1 | 2.472 | 1.61", "7.0 | 6.8 | 15.3 | 0.2 | 0.3 | 2.496 | 1.61", "10.5 | 10.3 | 34.5 | 0.5 | 0.6 | 2.525 | 1.62", "14.0 | 14.0 | 62.0 | 0.8 | 1.1 | 2.558 | 1.63", "17.5 | 17.4 | 97.6 | 1.4 | 1.8 | 2.597 | 1.63", "21.0 | 19.4 | 140.2 | 2.1 | 2.8 | 2.641 | 1.65", "24.5 | 19.6 | 185.9 | 3.0 | 4.1 | 2.691 | 1.68", "28.0 | 19.3 | 231.5 | 4.0 | 5.4 | 2.742 | 1.71", "31.5 | 19.1 | 276.3 | 4.8 | 6.6 | 2.794 | 1.72"]}, "tests_of_stability_PBEsol": {"columns": ["strain_percent", "lowest_phonon", "stiffness_of_the_softest_long_wave_GPa"], "rows": ["14.0 | 1.24 THz at q = (0.5, 0.5, 0.5) | 11.1", "17.5 | 1.80i THz at q = (0.5, 0.5, 0.5) | -3.5", "21.0 | 2.92i THz at q = (0.5, 0.5, 0.5) | -18.8"]}, "path_r2SCAN_strain_percent_and_stress_GPa": "0.0 0.0; 1.4 1.08; 3.5 2.93; 7.0 6.19; 10.5 9.54; 14.0 12.7; 17.5 15.0; 18.6 15.2; 19.2 15.1; 20.1 14.8; 21.0 14.4", "path_RPBE_strain_percent_and_stress_GPa": "0.0 0.0; 1.4 1.05; 3.5 2.7; 7.0 5.51; 10.5 8.29; 14.0 11.1; 17.5 13.6; 21.0 14.8; 24.5 14.9; 28.0 15.0; 31.5 15.2; 35.0 15.0; 38.5 14.2", "at_the_highest_stress_PBEsol": {"space_group": "C2/m (12)", "stresses_xx_yy_zz_yz_xz_xy_GPa_tension_positive": [0.0, 0.0, -0.01, 0.0, 19.6, 0.0], "bonds_in_the_cell_with_their_lengths_unstrained_and_here_ang": ["2 Co–Co: 2.45 to 2.69", "2 Co–Co: 2.45 to 2.46", "1 Co–Co: 2.45 to 2.40", "1 Co–Co: 2.45 to 2.29"], "structure": {"cell_ang": [[1.206, -1.202, 2.084], [1.206, 1.202, 2.084], [-0.94, 0.0, 2.084]], "atoms_ang": ["Co 0.000 0.000 0.000"]}}, "notes_on_the_results": {"doubts": ["The functionals peak at very different strains, so they may not fail in the same way."]}, "run_times": ["PBEsol relaxation of the crystal, in VASP (1 atoms): 132 s on 16 vCPUs (AMD EPYC).", "PBEsol relaxations along the path, in VASP, 5 runs (1 atoms): 1,376 to 1,776 s each on 16 vCPUs (AMD EPYC).", "PBEsol phonons and stiffness of the unstrained crystal, in VASP (32 atoms): 4,375 s on 32 vCPUs (AMD EPYC).", "PBEsol phonons and stiffness of the strained crystal, in VASP, 3 runs (32 atoms): 15,085 to 22,225 s each on 32 vCPUs (AMD EPYC, Intel Xeon).", "r²SCAN relaxation of the crystal, in VASP (1 atoms): 196 s on 16 vCPUs (AMD EPYC).", "r²SCAN relaxations along the path, in VASP, 11 runs (1 atoms): 1,379 to 3,947 s each on 16 vCPUs (AMD EPYC, Intel Xeon).", "RPBE relaxation of the crystal, in VASP (1 atoms): 104 s on 16 vCPUs (AMD EPYC).", "RPBE relaxations along the path, in VASP, 7 runs (1 atoms): 1,067 to 1,701 s each on 16 vCPUs (AMD EPYC)."]}